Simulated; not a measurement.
{"material": "a (110) superlattice of perovskite SrTiO₃ and BaTiO₃, with 3 and 1 planes of cations in turn, stress-free", "wanted": "its energy against competing phases", "series": ["a (hkl) superlattice of perovskite SrTiO₃ and BaTiO₃, with 3 and 1 planes of cations in turn, stress-free: the layers' plane changes", "a (110) superlattice of perovskite SrTiO₃ and BaTiO₃, stress-free: the number of planes of each changes", "a (110) superlattice of perovskite SrTiO₃ and another oxide, with 3 and 1 planes of cations in turn, stress-free: that oxide changes"], "method": "Plane-wave PAW DFT in VASP 6.6.1 (a patched build, r10), at 0 K and without spin, in a neutral periodic cell, Sr₆Ba₂Ti₈O₂₄. It has a cutoff of 600 eV, mostly the GW potentials, a correction for Pulay stress, and 8 k-points, moved a quarter of a step off Γ. The learned potential PET-MAD searched for distortions from 34 shaken starts, and PBEsol relaxed its lowest 2 minima and went on from the lowest. Each functional relaxed the atoms and the lattice itself, and went on downhill wherever a vibration at Γ was unstable, alone or with a strain, whose stiffness was taken from the learned potential. So only distortions with this cell's period were tried. PBEsol then relaxed the cell again from the forms into which a field of 1 MV/cm, in any functional, had switched it while storing under a quarter of its work. The forms that the field gave in r²SCAN+rVV10 and the LDA were also relaxed in their own functional. None ended in another form of this phase that was clearly lower. Each other phase has its own search and relaxations, in a cell and on a k-mesh of its own. HSE06's energies are for the r²SCAN+rVV10 structures, as PBEsol's on a fine k-mesh plus the hybrid's change from it on a coarse one.", "definitions": "A formula unit is that of the undoped host, SrTiO₃, with its share of any added or missing atoms. Energies have no zero-point or thermal part, and no surfaces. A cell's framework is the bonds of the cations on Ti's sites, up to 1.3 times each one's mean length. The cell counts as its phase while it keeps most of the ideal framework's bonds, gains few others, and keeps roughly its shape, so it may be tilted, distorted, or rebuilt around a dopant. Coordinations are Hoppe's effective ones. Other compounds of these elements, which weren't tried, may lie lower.", "known_errors": ["These energies have no check against measurements for such oxides.", "No superlattice has a check against measurements.", "In four cases, finer k-meshes moved these energies by up to 1.5 meV per formula unit (6% of that difference), and HSE06's by up to 4 meV (1% of that one).", "The learned potential slightly favours polar forms. Of the first 135 cells that were searched again from another seed, two ended lower, by 1 and 4 meV per formula unit. "], "a_formula_unit_could_split_into": {"perovskite SrTiO₃": 0.75, "perovskite BaTiO₃": 0.25}, "its energy over the compounds into which it could split, in meV per formula unit": {"r²SCAN+rVV10": 19.0, "PBEsol": 16.9, "LDA": 20.0, "HSE06": 17.7, "methods_agree_on_the_sign": "yes"}, "each_phase_in_r²SCAN+rVV10": {"perovskite": {"space_group": "Pm", "a_b_c_A": [3.928, 3.928, 3.917], "volume_per_formula_unit_A3": 60.42, "mean_bond_A_and_coordination": {"Sr": [2.76, 11.9], "Ba": [2.803, 12.0], "Ti": [1.952, 5.8]}, "framework's_bonds": {"ideal": 48, "lost": 0, "new": 0}, "largest_shift_from_an_ideal_site_A": 0.11, "HSE06_gap_eV": 3.49}, "perovskite SrTiO₃": {"space_group": "Cc", "a_b_c_A": [3.899, 3.899, 3.894], "volume_per_formula_unit_A3": 59.2, "mean_bond_A_and_coordination": {"Sr": [2.743, 11.7], "Ti": [1.949, 5.9]}, "framework's_bonds": {"ideal": 24, "lost": 0, "new": 0}, "largest_shift_from_an_ideal_site_A": 0.13, "HSE06_gap_eV": 3.49}, "perovskite BaTiO₃": {"space_group": "R3m", "a_b_c_A": [4.005, 4.005, 4.007], "volume_per_formula_unit_A3": 64.27, "mean_bond_A_and_coordination": {"Ba": [2.829, 11.9], "Ti": [1.952, 5.1]}, "framework's_bonds": {"ideal": 24, "lost": 0, "new": 0}, "largest_shift_from_an_ideal_site_A": 0.19, "HSE06_gap_eV": 3.87}}, "run_times": ["a search with the learned potential PET-MAD, 3 runs (20 to 40 atoms): 81 to 287 s each on 16 vCPUs (AMD EPYC).", "PBEsol permittivity and Born charges by perturbation theory in Quantum ESPRESSO (40 atoms): 2,513 s on 32 vCPUs (AMD EPYC).", "PBEsol forces on displaced atoms in Quantum ESPRESSO, 3 runs (40 atoms): 603 to 681 s each on 32 vCPUs (AMD EPYC)."]}